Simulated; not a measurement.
{"material": "P4₂/mnm GeO₂(100) on P2₁/m ZrS₃(001)", "family": "junctions of semiconductors and insulators", "design": {"substrate": "ZrS3", "film": "GeO2", "fit": 1}, "method": "One abrupt interface between two stoichiometric slabs in vacuum, at 0 K, with the film strained to the substrate. Indices are on the axes of each space group's standard setting. Each crystal was relaxed beforehand in r²SCAN+rVV10 in VASP. The learned potential PET-MAD ranked its faces and endings, and with D3 chose the arrangement, and but for magnetic metals and some other magnets set the film's thinning and inner displacements and each slab's far face, which DFT holds as they are. r²SCAN+rVV10 in our DFT code (PAW, 480 eV, dipole correction) relaxed up to 6 Å on each side of the interface, and the same atoms of each slab alone, for up to three pairs of endings. The values are those of the pair with the highest work of separation less the cost of its two cuts, which is the potential's less what the bare slabs gain in DFT. Band edges are those of the unstrained bulk crystals in HSE06, plus any spin–orbit shift from r²SCAN in VASP, lined up by the atoms' potentials in each slab's middle, and followed to the interface along any field there.", "check_against_measurements": {"summary": "The valence offsets were compared with published measurements on 103 pairs, whatever face was measured, and the conduction offsets on 40, many of them derived from measured gaps. They were 0.91 and 0.93 eV off (root mean square). Half of the valence offsets were within 0.38 eV, but 19 missed by over 1 eV, and the worst by 3.9 eV. Sorted afterwards, those with a face that is said to be made neutral by a partly filled plane, or with a warning of a field, did no better than predicting no change, and those with a gap of over 6 eV were about 1.2 eV off. The work and the dipole are unchecked. About a fifth of the library was added after this comparison: most of its magnets, ordered alloys and semimetals, every crystal of over 24 atoms, and those with Pr, Nd or a noble gas.", "properties": {"valence offset": {"bar": "missed, with a mean error in a change of 0.92 eV, against a bar of 0.35 and 1.76 for predicting no change", "least_change_taken_as_resolved": "0.95 eV"}, "conduction offset": {"bar": "missed, with a mean error in a change of 0.70 eV, against a bar of 0.35 and 1.42 for predicting no change", "least_change_taken_as_resolved": "0.95 eV"}}}, "warnings": ["Nothing tests how far the two crystals would react in time, or whether this interface could be grown. Other faces, endings or oxygen contents can give very different values."], "substrate": {"formula": "ZrS3", "space_group": "P2_1/m", "lattice_lengths_A": [5.143, 3.637, 9.022], "face": "(001)", "cells_in_the_ending": 1, "outer_planes_before_relaxing": "S₂, Zr at 1.6 Å, S at 2.5 Å", "on_the_relaxed_bare_face": "each element's outermost atom lies at a depth of 0.0 Å for S and 1.6 Å for Zr", "hse06_gap_eV": 1.97, "r2scan_rvv10_gap_without_spin_orbit_coupling_eV": 1.43, "spin_orbit_coupling_included": true, "bare_ionisation_energy_eV": 6.61, "bare_electron_affinity_eV": 4.64}, "film": {"formula": "GeO2", "space_group": "P4_2/mnm", "lattice_lengths_A": [4.4, 4.4, 2.875], "face": "(100)", "cells_in_the_ending": 1, "outer_planes_before_relaxing": "O, Ge at 0.9 Å, O at 1.7 Å, O at 2.2 Å", "on_the_relaxed_bare_face": "each element's outermost atom lies at a depth of 0.0 Å for O and 0.9 Å for Ge", "note": "The lattice lengths are the unstrained crystal's, and the bare levels the strained film's.", "hse06_gap_eV": 3.75, "r2scan_rvv10_gap_without_spin_orbit_coupling_eV": 2.51, "spin_orbit_coupling_included": true, "bare_ionisation_energy_eV": 9.39, "bare_electron_affinity_eV": 5.64}, "fit": "3 cells of GeO₂(100) on 2 of ZrS₃(001), with [01-1] along [100], in 37.4 Å² and 120 atoms; the film is strained by +3.3% and −4.5% in the plane and +0.9% along its normal", "values": {"valence_offset_eV": -2.66, "conduction_offset_eV": -0.88, "work_of_separation_J_per_m2": 0.25, "shortest_distance_across_A": 3.06, "interface_dipole_eV": 0.11, "alignment": "staggered (type II), with the lower conduction edge in GeO₂ and the higher valence edge in ZrS₃"}, "standard_errors": {}, "definitions": {"valence_offset_eV": "The film's valence edge less the substrate's.", "conduction_offset_eV": "The film's conduction edge less the substrate's.", "work_of_separation_J_per_m2": "The energy to part the interface into two relaxed slabs, with the film still strained.", "shortest_distance_across_A": "The shortest distance between an atom of the substrate and one of the film.", "interface_dipole_eV": "How far joining raises the film's levels against the substrate's, from where a common vacuum level puts them."}, "search": ["the learned potential PET-MAD, with D3's dispersion, relaxed 32 placings, and has a work of separation of 0.26 J/m² for this one", "ZrS₃ ends, before relaxing and in one cell of its face, in S₂, Zr at 1.6 Å, S at 2.5 Å", "GeO₂ ends, before relaxing and in one cell of its face, in O, Ge at 0.9 Å, O at 1.7 Å, O at 2.2 Å"], "other_endings": [], "bonding": "shortest distance across 3.06 Å (O–S, the film's atom first); contacts within 1.17 times their covalent radii and 0.7 Å of both atoms' shortest: none", "structure": {"cell_A": [[0.0, 5.143, 0.0], [-7.273, 0.0, 0.0], [0.0, 0.0, 57.6]], "symbols": "S S Zr S S Zr S S S S Zr S S Zr S S S S Zr S S Zr S S S S Zr S S Zr S S S S Zr S S Zr S S S S Zr S S Zr S S O Ge O O Ge O O Ge O O Ge O O Ge O O Ge O O Ge O O Ge O O Ge O O Ge O O Ge O O Ge O O Ge O O Ge O O Ge O O Ge O O Ge O O Ge O O Ge O O Ge O O Ge O O Ge O O Ge O O Ge O", "substrate_atoms": 48, "positions_from_the_learned_potential_A": [[-2.73, 5.06, 6.69], [-2.73, 1.98, 6.7], [-0.91, 0.95, 8.27], [-0.91, 3.52, 9.18], [-2.73, 0.94, 10.13], [-2.73, 3.52, 11.04], [-0.91, 2.47, 12.6], [-0.91, 4.54, 12.62], [-2.73, 1.09, 15.64], [-2.73, 3.15, 15.66], [-0.91, 2.11, 17.22], [-0.91, 4.68, 18.12], [-2.73, 2.11, 19.09], [-2.73, 4.68, 19.99], [-0.91, 3.64, 21.55], [-0.91, 0.56, 21.57], [-2.73, 2.25, 24.59], [-2.73, 4.31, 24.61], [-0.91, 3.27, 26.17], [-0.91, 0.7, 27.07], [-2.72, 3.27, 28.03], [-2.72, 0.7, 28.95], [-0.91, 4.83, 30.53], [-0.91, 1.75, 30.48], [-6.36, 5.06, 6.69], [-6.37, 1.98, 6.7], [-4.55, 0.95, 8.27], [-4.55, 3.52, 9.18], [-6.37, 0.94, 10.13], [-6.36, 3.52, 11.04], [-4.55, 2.47, 12.6], [-4.55, 4.54, 12.62], [-6.36, 1.09, 15.64], [-6.36, 3.15, 15.66], [-4.55, 2.11, 17.22], [-4.55, 4.68, 18.12], [-6.36, 2.11, 19.09], [-6.36, 4.68, 19.99], [-4.55, 3.64, 21.55], [-4.55, 0.56, 21.57], [-6.36, 2.25, 24.59], [-6.36, 4.31, 24.61], [-4.55, 3.27, 26.17], [-4.54, 0.71, 27.07], [-6.36, 3.27, 28.03], [-6.36, 0.7, 28.95], [-4.56, 4.75, 30.41], [-4.54, 1.67, 30.57], [-4.26, 2.02, 50.91], [-5.17, 3.31, 49.96], [-3.34, 3.32, 49.18], [-5.8, 2.41, 48.51], [-5.12, 0.81, 47.72], [-4.4, 4.39, 46.9], [-4.4, 1.82, 46.33], [-5.12, 3.38, 45.5], [-3.42, 3.22, 44.67], [-5.84, 2.36, 44.12], [-5.12, 0.81, 43.28], [-4.4, 4.4, 42.45], [-4.4, 1.82, 41.9], [-5.12, 3.38, 41.06], [-3.42, 3.22, 40.23], [-5.84, 2.36, 39.68], [-5.12, 0.81, 38.84], [-4.4, 4.39, 38.01], [-4.4, 1.82, 37.44], [-5.12, 3.38, 36.63], [-3.38, 3.27, 35.83], [-5.76, 2.47, 35.15], [-5.17, 0.74, 34.4], [-4.26, 4.6, 33.44], [-6.69, 3.73, 50.91], [-0.32, 5.02, 49.96], [-5.76, 5.04, 49.18], [-0.95, 4.12, 48.51], [-0.27, 2.52, 47.72], [-6.83, 0.96, 46.9], [-6.83, 3.53, 46.33], [-0.27, 5.09, 45.5], [-5.84, 4.93, 44.67], [-0.99, 4.07, 44.12], [-0.27, 2.52, 43.28], [-6.82, 0.97, 42.45], [-6.82, 3.54, 41.9], [-0.27, 5.09, 41.06], [-5.84, 4.93, 40.23], [-0.99, 4.07, 39.68], [-0.27, 2.52, 38.84], [-6.83, 0.97, 38.01], [-6.83, 3.53, 37.44], [-0.27, 5.09, 36.63], [-5.81, 4.98, 35.82], [-0.91, 4.18, 35.15], [-0.32, 2.45, 34.39], [-6.68, 1.17, 33.41], [-1.84, 0.3, 50.91], [-2.75, 1.59, 49.96], [-0.91, 1.61, 49.18], [-3.38, 0.69, 48.51], [-2.69, 4.23, 47.72], [-1.98, 2.68, 46.9], [-1.98, 0.1, 46.33], [-2.69, 1.66, 45.5], [-0.99, 1.5, 44.67], [-3.42, 0.64, 44.12], [-2.69, 4.23, 43.28], [-1.97, 2.68, 42.45], [-1.97, 0.11, 41.9], [-2.69, 1.66, 41.06], [-0.99, 1.5, 40.23], [-3.42, 0.64, 39.68], [-2.69, 4.23, 38.84], [-1.98, 2.68, 38.01], [-1.98, 0.11, 37.44], [-2.69, 1.66, 36.63], [-0.95, 1.55, 35.82], [-3.33, 0.76, 35.16], [-2.74, 4.17, 34.4], [-1.84, 2.89, 33.42]], "relaxed_positions_A": [[-2.73, 5.06, 6.69], [-2.73, 1.98, 6.7], [-0.91, 0.95, 8.27], [-0.91, 3.52, 9.18], [-2.73, 0.94, 10.13], [-2.73, 3.52, 11.04], [-0.91, 2.47, 12.6], [-0.91, 4.54, 12.62], [-2.73, 1.09, 15.64], [-2.73, 3.15, 15.66], [-0.91, 2.11, 17.22], [-0.91, 4.68, 18.12], [-2.73, 2.11, 19.09], [-2.73, 4.68, 19.99], [-0.91, 3.64, 21.55], [-0.91, 0.56, 21.57], [-2.73, 2.25, 24.59], [-2.73, 4.31, 24.61], [-0.91, 3.27, 26.17], [-0.91, 0.7, 27.07], [-2.73, 3.27, 28.04], [-2.73, 0.7, 28.95], [-0.92, 4.86, 30.57], [-0.9, 1.78, 30.46], [-6.36, 5.06, 6.69], [-6.37, 1.98, 6.7], [-4.55, 0.95, 8.27], [-4.55, 3.52, 9.18], [-6.37, 0.94, 10.13], [-6.36, 3.52, 11.04], [-4.55, 2.47, 12.6], [-4.55, 4.54, 12.62], [-6.36, 1.09, 15.64], [-6.36, 3.15, 15.66], [-4.55, 2.11, 17.22], [-4.55, 4.68, 18.12], [-6.36, 2.11, 19.09], [-6.36, 4.68, 19.99], [-4.55, 3.64, 21.55], [-4.55, 0.56, 21.57], [-6.36, 2.25, 24.59], [-6.36, 4.31, 24.61], [-4.55, 3.27, 26.17], [-4.55, 0.71, 27.07], [-6.37, 3.27, 28.04], [-6.37, 0.7, 28.94], [-4.56, 4.73, 30.4], [-4.53, 1.65, 30.62], [-4.26, 2.02, 50.89], [-5.16, 3.31, 49.93], [-3.33, 3.33, 49.16], [-5.8, 2.42, 48.49], [-5.11, 0.81, 47.7], [-4.39, 4.4, 46.88], [-4.4, 1.83, 46.31], [-5.11, 3.38, 45.48], [-3.41, 3.22, 44.65], [-5.83, 2.36, 44.1], [-5.11, 0.81, 43.26], [-4.39, 4.4, 42.43], [-4.39, 1.83, 41.88], [-5.11, 3.38, 41.04], [-3.41, 3.22, 40.21], [-5.83, 2.36, 39.66], [-5.11, 0.81, 38.82], [-4.4, 4.4, 38.0], [-4.4, 1.83, 37.43], [-5.11, 3.38, 36.61], [-3.37, 3.27, 35.82], [-5.76, 2.47, 35.14], [-5.16, 0.74, 34.37], [-4.26, 4.58, 33.44], [-6.68, 3.74, 50.89], [-0.31, 5.03, 49.93], [-5.75, 5.04, 49.16], [-0.95, 4.13, 48.49], [-0.26, 2.53, 47.7], [-6.82, 0.97, 46.88], [-6.82, 3.54, 46.31], [-0.26, 5.1, 45.48], [-5.83, 4.94, 44.65], [-0.99, 4.08, 44.1], [-0.26, 2.53, 43.26], [-6.81, 0.97, 42.43], [-6.81, 3.55, 41.88], [-0.26, 5.1, 41.04], [-5.83, 4.94, 40.21], [-0.99, 4.08, 39.66], [-0.26, 2.53, 38.82], [-6.82, 0.97, 38.0], [-6.82, 3.54, 37.43], [-0.26, 5.1, 36.61], [-5.8, 4.99, 35.81], [-0.91, 4.19, 35.14], [-0.32, 2.45, 34.37], [-6.68, 1.16, 33.42], [-1.83, 0.31, 50.89], [-2.74, 1.6, 49.93], [-0.9, 1.62, 49.16], [-3.37, 0.7, 48.49], [-2.69, 4.24, 47.7], [-1.97, 2.68, 46.88], [-1.97, 0.11, 46.31], [-2.69, 1.67, 45.48], [-0.99, 1.51, 44.65], [-3.41, 0.65, 44.1], [-2.69, 4.24, 43.26], [-1.96, 2.69, 42.43], [-1.96, 0.12, 41.88], [-2.69, 1.67, 41.04], [-0.99, 1.51, 40.21], [-3.41, 0.65, 39.66], [-2.69, 4.24, 38.82], [-1.97, 2.68, 38.0], [-1.97, 0.11, 37.43], [-2.69, 1.67, 36.61], [-0.95, 1.56, 35.82], [-3.33, 0.76, 35.14], [-2.74, 4.16, 34.38], [-1.85, 2.86, 33.43]], "largest_force_eV_per_A": 0.042}, "run_times": ["structure search with the learned potential PET-MAD and D3 (120 atoms): 348 s on 16 vCPUs (AMD EPYC).", "r²SCAN+rVV10 potentials and edges of a bulk crystal in our DFT code, 2 runs (6 to 8 atoms): 4 to 8 s each on 16 vCPUs (AMD EPYC).", "HSE06 band edges of a bulk crystal in our DFT code, 2 runs (6 to 8 atoms): 5 to 9 s each on 16 vCPUs (AMD EPYC).", "r²SCAN+rVV10 relaxation of a slab in our DFT code, 3 runs (48 to 120 atoms): 30 to 296 s each on 16 vCPUs (AMD EPYC, Intel Xeon).", "r²SCAN+rVV10 single point of a slab in our DFT code, 3 runs (48 to 120 atoms): 22 to 174 s each on 16 vCPUs (AMD EPYC, Intel Xeon)."]}